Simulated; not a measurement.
{"property": "nucleation of a metal on a surface: a small cluster, flat against heaped", "metal": "Bi", "atoms": 2, "substrate": "Si(111), with one H on each top Si atom", "series": ["Bi clusters on Si(111), with one H on each top Si atom, by the number of atoms", "Clusters of 2 atoms on Si(111), with one H on each top Si atom, by the metal", "Clusters of 2 Bi atoms, by the substrate"], "slab": "The slab was cut from the bulk crystal, with 3 bilayers and an H-capped back. The lowest bilayer and its H are held. Its cell has 72 atoms.", "method": "Plane-wave PAW DFT, with a dipole correction, a 2×2 k-mesh and 0.03 eV of Gaussian smearing, from which the energies are extrapolated to none. r²SCAN+rVV10 (cutoff 510 eV) chose the structures. PBEsol (510 eV) and rev-vdW-DF2 (510 eV) relaxed those again wherever they give a value, with no wider search. All are on r²SCAN+rVV10's lattice. HSE06+D3(BJ) (510 eV) gives single points on r²SCAN+rVV10's structures. In the DFT code each final energy had a search for lower electronic states with collinear spins, which doesn't try every magnetic order. There is no spin–orbit, zero-point or thermal term, and no vibrations were calculated. The free atom is in each method's lowest state, which needn't be the real atom's.", "search": "The learned potentials PET-MAD-S v1.6.0 and PET-OMat-S v1.0.0 (with D3) and a third one relaxed 350 random, grown and altered starts, and any that split or came within 4.3 Å of its periodic image was dropped. r²SCAN+rVV10 at 450 eV on a 1×1 k-mesh shifted off Γ began to relax 14 of their low structures, and went on with 8, of which 4 had the full settings. A potential also chose some of the relaxations' steps, but every structure here ends on DFT's own forces (at most 0.06 eV/Å, or 0.08 in the other relaxed methods).", "definitions": "A cluster is heaped if an atom sits on top of others, or stands over 1.2 Å above one and clearly further from the slab, so an upright one counts. Any other is called flat, and can be tilted, puckered or even three-dimensional. Either may be a saddle. One under which a bond of the slab has parted counts apart, as reacted. Reactions, alloying and defects weren't searched for. But for their difference, the energies are of the lower of flat and heaped, and a positive binding is a gain.", "known_errors": "This method missed our own marks against measurements. In r²SCAN+rVV10, dimers' binding on metals had a median error of 47% (0.09 eV; always guessing the measured median gives 34%), too strong in 6 of 14, with the right sign in 10 of 11 changes over 0.1 eV. Lone atoms' binding, nearly all on metals, had a median error of 26% (0.53 eV; always guessing the measured median gives 15%), too strong in 21 of 26, with the right sign in 48 of 62 changes over 0.1 eV. Whether the flat cluster of six is the lower gave the observed wetting in 50 of 59 pairs, and wrongly said 'wets' in 9 and 'does not wet' in 0, while guessing that metals alone are wetted gets 50. No nitride, silica or passivated face was among these. A search of twice the effort from another seed, on 25 random pairs of this sort, ended over 0.1 eV lower for 8 of 129 structures and as much higher for 1 (by at most 1.2 eV, or 11% of that one's binding against free atoms). It found 6 forms that the first hadn't, and missed 3. With a denser mesh (and a metal one layer thicker) or a wider sheet, the binding per atom of 12 clusters of four against free atoms moved by at most 0.09 eV (2%). Heaped less flat moved by at most 0.11 eV (10% of its mean size), but for one case whose new search missed the lowest heap, by 2.0 eV.", "doubts": ["Some of these results are doubtful; see the notes after them."], "energies_eV": {"heaped less flat, for the whole cluster (positive if flat is lower)": {"r²SCAN+rVV10": 0.05, "PBEsol": 0.03, "rev-vdW-DF2": 0.05, "HSE06+D3(BJ)": 0.1}, "binding per atom, against lone adatoms": {"r²SCAN+rVV10": 1.07, "PBEsol": 1.45, "rev-vdW-DF2": 1.4, "HSE06+D3(BJ)": 1.09}, "binding of the last atom, against a lone adatom": {"r²SCAN+rVV10": 2.13, "PBEsol": 2.91, "rev-vdW-DF2": 2.8, "HSE06+D3(BJ)": 2.17}, "binding per atom, against free atoms": {"r²SCAN+rVV10": 1.24, "PBEsol": 1.6, "rev-vdW-DF2": 1.61, "HSE06+D3(BJ)": 1.41}}, "agreement_on_the_sign": {"heaped less flat, for the whole cluster (positive if flat is lower)": "too close to tell, as a value is within 0.05 eV of zero", "binding per atom, against lone adatoms": "all 4 methods agree"}, "structures_in_r²SCAN+rVV10": {"surface_cell_ang": [[11.53, 0.0], [-5.77, 9.99]], "flat": {"shape": "a line", "raised_atoms": 0, "distances_between_neighbours_ang": [2.66], "each_atom's_nearest_in_the_slab_ang": ["H 3.14", "H 3.14, H 3.17"], "heights_over_the_clean_slab's_highest_atom_but_H_ang": [4.46, 3.95], "largest_move_of_a_slab_atom_but_H_ang": 0.02, "bader_charge_e": 0.05, "atoms'_Hirshfeld_moments_muB": [0.8, -0.8], "moment_of_the_cell_muB": 0.0, "highest_filled_and_lowest_empty_level_on_the_mesh_from_the_vacuum_eV": [-4.97, -3.69], "binding_within_the_cluster_lifted_off_and_frozen_eV": 2.24, "binding_of_that_frozen_cluster_to_the_slab_eV": 0.24, "distance_to_its_periodic_image_ang": 9.3, "atoms_from_its_middle_ang": ["Bi -1.10 -0.70 0.26", "Bi 1.10 0.70 -0.26"], "nearest_slab_atoms_ang": ["H -2.04 -1.14 -2.71", "H -0.11 2.24 -2.71", "H 1.85 -1.16 -2.71"]}, "heaped": {"shape": "a line", "raised_atoms": 1, "distances_between_neighbours_ang": [2.66], "each_atom's_nearest_in_the_slab_ang": ["H 4.22", "H 3.19, H 3.26, H 3.28"], "heights_over_the_clean_slab's_highest_atom_but_H_ang": [5.7, 3.83], "largest_move_of_a_slab_atom_but_H_ang": 0.01, "bader_charge_e": 0.04, "atoms'_Hirshfeld_moments_muB": [0.8, -0.8], "moment_of_the_cell_muB": 0.0, "highest_filled_and_lowest_empty_level_on_the_mesh_from_the_vacuum_eV": [-4.94, -3.66], "binding_within_the_cluster_lifted_off_and_frozen_eV": 2.24, "binding_of_that_frozen_cluster_to_the_slab_eV": 0.2, "distance_to_its_periodic_image_ang": 10.1, "atoms_from_its_middle_ang": ["Bi -0.80 0.50 0.94", "Bi 0.80 -0.50 -0.94"], "nearest_slab_atoms_ang": ["H -1.08 0.57 -3.28", "H 2.80 0.58 -3.28", "H 0.85 -2.80 -3.28"]}}, "states_in_HSE06+D3(BJ)": {"flat": {"moment_of_the_cell_muB": 0.0, "highest_filled_and_lowest_empty_level_on_the_mesh_from_the_vacuum_eV": [-5.22, -3.5]}, "heaped": {"moment_of_the_cell_muB": 0.0, "highest_filled_and_lowest_empty_level_on_the_mesh_from_the_vacuum_eV": [-5.2, -3.48]}, "clean slab": {"band_edges_from_the_vacuum_on_a_3x3_mesh_through_Gamma_eV": [-5.15, -3.44]}, "D3's_part_of_heaped_less_flat_which_can_jump_with_coordination_eV": 0.1}, "lone_adatom": {"binding_against_the_free_atom_eV": {"r²SCAN+rVV10": 0.18, "PBEsol": 0.15, "rev-vdW-DF2": 0.21, "HSE06+D3(BJ)": 0.32}, "in_r²SCAN+rVV10": {"each_atom's_nearest_in_the_slab_ang": ["H 3.18, H 3.18, H 3.18"], "heights_over_the_clean_slab's_highest_atom_but_H_ang": [3.74], "largest_move_of_a_slab_atom_but_H_ang": 0.01, "bader_charge_e": 0.05, "atoms'_Hirshfeld_moments_muB": [2.7], "moment_of_the_cell_muB": 3.0, "highest_filled_and_lowest_empty_level_on_the_mesh_from_the_vacuum_eV": [-4.94, -3.65]}}, "free_atom's_unpaired_electrons": {"r²SCAN+rVV10": 3.0, "PBEsol": 3.0, "rev-vdW-DF2": 3.0, "HSE06+D3(BJ)": 3.0}, "clean_slab_in_r²SCAN+rVV10": {"band_edges_from_the_vacuum_on_a_3x3_mesh_through_Gamma_eV": [-4.92, -3.63]}, "notes_on_the_results": {"doubts": ["With 1 Bi a reacted structure lies lower in r²SCAN+rVV10, so the intact ones that the energies use are only metastable."]}, "run_times": ["relaxations with a learned potential, and not DFT, 6 runs (73 to 74 atoms): 1 to 7 s each on one shared H100.", "search for a cluster's structures on the learned potential PET-MAD-S v1.6.0, 2 runs (73 to 74 atoms): 359 to 385 s each on 8 vCPUs (AMD EPYC).", "search for a cluster's structures on the learned potential PET-OMat-S v1.0.0, 2 runs (73 to 74 atoms): 134 to 351 s each on 8 vCPUs (AMD EPYC).", "r²SCAN+rVV10 points of a first look at a cluster, in the DFT code, 7 runs (73 to 74 atoms): 125 to 294 s each on 8 vCPUs (AMD EPYC 9755, Intel Xeon).", "r²SCAN+rVV10 points of a first look at a cluster (first steps chosen on PET-MAD-S v1.6.0, corrected to them), in the DFT code, 7 runs (73 to 74 atoms): 159 to 301 s each on 8 vCPUs (AMD EPYC 9755, Intel Xeon).", "r²SCAN+rVV10 points of a first look at a cluster (first steps chosen on PET-OMat-S v1.0.0, corrected to them), in the DFT code, 8 runs (73 to 74 atoms): 121 to 212 s each on 8 vCPUs (AMD EPYC 9755, Intel Xeon).", "r²SCAN+rVV10 points that relax a cluster, in the DFT code, 3 runs (74 atoms): 61 to 71 s each on 8 vCPUs (AMD EPYC, Intel Xeon).", "r²SCAN+rVV10 points that relax a cluster (first steps chosen on PET-MAD-S v1.6.0, corrected to them), in the DFT code, 2 runs (74 atoms): 59 to 64 s each on 8 vCPUs (AMD EPYC 9755, Intel Xeon).", "r²SCAN+rVV10 points that relax a cluster (first steps chosen on PET-OMat-S v1.0.0, corrected to them), in the DFT code, 2 runs (74 atoms): 88 to 113 s each on 8 vCPUs (Intel Xeon).", "r²SCAN+rVV10 points that relax a cluster, with the search for lower states, in the DFT code, 5 runs (73 to 74 atoms): 128 to 865 s each on 16 vCPUs (AMD EPYC, Intel Xeon).", "r²SCAN+rVV10 points that relax a cluster, with the search for lower states (first steps chosen on PET-OMat-S v1.0.0, corrected to them), in the DFT code, 2 runs (73 to 74 atoms): 498 to 835 s each on 16 vCPUs (Intel Xeon).", "PBEsol points that relax a cluster, with the search for lower states, in the DFT code, 3 runs (73 to 74 atoms): 114 to 310 s each on 16 vCPUs (Intel Xeon, Intel Xeon 6975P-C).", "rev-vdW-DF2 points that relax a cluster, with the search for lower states, in the DFT code, 3 runs (73 to 74 atoms): 96 to 199 s each on 16 vCPUs (AMD EPYC, Intel Xeon, Intel Xeon 6975P-C).", "HSE06+D3(BJ) single point of a cluster on its slab, with the search for lower states, in the DFT code, 3 runs (73 to 74 atoms): 433 to 728 s each on 32 vCPUs (AMD EPYC, AMD EPYC 9755, Intel Xeon).", "r²SCAN+rVV10 single points of a cluster lifted off its slab, with the search for lower states, in the DFT code, 2 runs (2 atoms): 108 to 135 s each on 8 vCPUs (Intel Xeon).", "r²SCAN+rVV10 relaxation of a clean slab (72 atoms): 62 s on 16 vCPUs (AMD EPYC).", "test of whether clusters break a slab's bonds, on the learned potential PET-MAD-S v1.6.0 (76 atoms): 92 s on 4 vCPUs (Intel Xeon).", "test of whether clusters break a slab's bonds, on the learned potential PET-OMat-S v1.0.0 (76 atoms): 101 s on 4 vCPUs (Intel Xeon).", "drawing of a cluster's random starts, 14 runs (73 to 78 atoms): 3 to 5 s each on 4 vCPUs (AMD EPYC, Intel Xeon).", "PBEsol relaxation of a clean slab, 2 runs (72 atoms): 11 to 63 s each on 16 vCPUs (AMD EPYC).", "rev-vdW-DF2 relaxation of a clean slab, 2 runs (72 atoms): 18 to 55 s each on 16 vCPUs (AMD EPYC).", "r²SCAN+rVV10 single point of a clean slab, with the search for lower states, in the DFT code (72 atoms): 60 s on 16 vCPUs (AMD EPYC).", "r²SCAN+rVV10 states of a free atom in the DFT code (1 atoms): 66 s on 8 vCPUs (AMD EPYC).", "r²SCAN+rVV10 single point of a clean slab, for its band edges, in the DFT code (72 atoms): 10 s on one H200.", "PBEsol single point of a clean slab, with the search for lower states, in the DFT code (72 atoms): 51 s on 16 vCPUs (AMD EPYC).", "PBEsol states of a free atom in the DFT code (1 atoms): 16 s on 8 vCPUs (AMD EPYC).", "rev-vdW-DF2 single point of a clean slab, with the search for lower states, in the DFT code (72 atoms): 53 s on 16 vCPUs (AMD EPYC).", "rev-vdW-DF2 states of a free atom in the DFT code (1 atoms): 38 s on 8 vCPUs (AMD EPYC).", "HSE06+D3(BJ) single point of a clean slab, with the search for lower states, in the DFT code (72 atoms): 27 s on one H200.", "HSE06+D3(BJ) states of a free atom in the DFT code (1 atoms): 33 s on 8 vCPUs (AMD EPYC).", "HSE06+D3(BJ) single point of a clean slab, for its band edges, in the DFT code (72 atoms): 11 s on one H100."]}